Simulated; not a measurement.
{"series": "Adsorption of compounds of Mo on fluorinated α-Al₂O₃(0001), with 15.3 bridging F per nm²", "what_changes": "the ligands", "about": "These values are gathered from the members' own records, and the series may have further members that aren't given here. A pair of members is compared in the methods that have both. The methods disagree on it if two put it in opposite orders, each by more than any stated margin, and it's otherwise too close to tell if one is within that margin. Signs are counted likewise. A percentage is null where the mean size is within the margin. Agreement between methods doesn't show that they're right.", "quantities": [{"quantity": "adsorption energy, in eV", "methods_and_checks": ["Plane-wave PAW DFT, with one adsorbate in a periodic slab's cell. A learned potential proposed the poses, r²SCAN+rVV10 relaxed the best, and the other functionals took its lowest structure, which they relaxed again on metals and left as it was elsewhere, so another form may be lower in them. Each value is for the lowest structure found in which the adsorbate stays whole, counted from the clean slab and the free adsorbate, and is negative for binding. A member that reacted in every start, or in effect in its lowest structure, is missing. Reactions weren't searched for and no barrier was calculated, so a member with no remark on a lower product may be only metastable too. Members can also differ in their cell, as each one's coverage shows, and unlike surfaces in their slab's thickness and in how fully they're ended."], "members": [{"member": "MoOCl4", "note": "0.7 per nm²; no bond to the surface; its class is unchecked against measurements", "r²SCAN+rVV10": -0.46, "rev-vdW-DF2": -0.38, "RPBE-D3": -0.49, "HSE06-D3": -0.66, "ωB97M-V": -0.51}, {"member": "MoCl5", "note": "0.7 per nm²; no bond to the surface; its class is unchecked against measurements", "r²SCAN+rVV10": -0.42, "rev-vdW-DF2": -0.34, "RPBE-D3": -0.41, "HSE06-D3": -0.63, "ωB97M-V": -0.5}, {"member": "MoF6", "note": "0.7 per nm²; no bond to the surface; its class is unchecked against measurements", "r²SCAN+rVV10": -0.28, "rev-vdW-DF2": -0.18, "RPBE-D3": -0.23, "HSE06-D3": -0.34, "ωB97M-V": -0.26}], "agreement": {"margin": 0.05, "all methods": {"on_each_member's_sign": {"agree": 3, "disagree": 0}, "on_each_pair's_order": {"agree": 2, "disagree": 0, "too_close_to_tell": 1}}, "rev-vdW-DF2 against r²SCAN+rVV10": {"on_each_member's_sign": {"agree": 3, "disagree": 0}, "on_each_pair's_order": {"agree": 2, "disagree": 0, "too_close_to_tell": 1}, "mean_difference": 0.0867, "mean_absolute_difference_as_percent_of_the_mean_size": 22.4, "mean_absolute_difference_in_changes_between_members_as_percent_of_their_mean_size": 11.1}, "RPBE-D3 against r²SCAN+rVV10": {"on_each_member's_sign": {"agree": 3, "disagree": 0}, "on_each_pair's_order": {"agree": 2, "disagree": 0, "too_close_to_tell": 1}, "mean_difference": 0.01, "mean_absolute_difference_as_percent_of_the_mean_size": 7.8, "mean_absolute_difference_in_changes_between_members_as_percent_of_their_mean_size": 44.4}, "HSE06-D3 against r²SCAN+rVV10": {"on_each_member's_sign": {"agree": 3, "disagree": 0}, "on_each_pair's_order": {"agree": 2, "disagree": 0, "too_close_to_tell": 1}, "mean_difference": -0.157, "mean_absolute_difference_as_percent_of_the_mean_size": 40.5, "mean_absolute_difference_in_changes_between_members_as_percent_of_their_mean_size": 83.3}, "ωB97M-V against r²SCAN+rVV10": {"on_each_member's_sign": {"agree": 3, "disagree": 0}, "on_each_pair's_order": {"agree": 2, "disagree": 0, "too_close_to_tell": 1}, "mean_difference": -0.0367, "mean_absolute_difference_as_percent_of_the_mean_size": 12.9, "mean_absolute_difference_in_changes_between_members_as_percent_of_their_mean_size": 55.6}}}]}